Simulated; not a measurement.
{"formula": "Ca2AgGe2Si", "space_group": "Fmmm", "property": "plasma frequency and Fermi velocity", "method": {"name": "r²SCAN", "program": "The DFT code and BoltzTraP2 26.3.1", "known_error": "In our tests on 28 metals, its plasma frequencies missed the measured ones by 13% in the median and were mostly too high, most of all in the magnets Fe and FeSn, at 1.7 and 2.6 times the measured."}, "notes": ["BoltzTraP2 interpolated the bands from 152 irreducible k-points. The sums over the Fermi surface are at 300 K, without spin–orbit coupling. The plasma frequency is Drude's, unscreened. All electrons are taken to have one mean free path λ, which isn't calculated. Correlations that make electrons heavier are left out."], "values": {"plasma_frequency_eV": 1.94, "rms_fermi_velocity_1e5_m_per_s": 4.58, "resistivity_times_mean_free_path_1e-16_ohm_m2": 62.9, "lowest_plasma_frequency_eV": 1.54, "highest_plasma_frequency_eV": 2.27, "resistivity_times_mean_free_path_along_best_axis_1e-16_ohm_m2": 47.5, "resistivity_times_mean_free_path_along_worst_axis_1e-16_ohm_m2": 112}, "structure": {"cell": {"a": 8.443, "b": 8.658, "c": 14.649}, "sites": [["Ca", "8f", 0.25, 0.25, 0.25], ["Ca", "8h", 0, 0.2478, 0], ["Ag", "8i", 0, 0, 0.3293], ["Ge", "16n", 0.2552, 0, 0.417], ["Si", "8i", 0, 0, 0.1633]], "relaxed_in": "r²SCAN", "starting_structure": "a guess, made by putting other elements into a known structure and scaling its cell"}, "ground_state": {"method": "r²SCAN", "program": "dft", "energy_above_hull_meV_per_atom": 3, "magnetic_order": "none"}, "notes_on_the_results": {"notes": ["The plasma frequency is 2.27 eV along a, 1.94 along c and 1.54 along b, with a root mean square of 1.94. On their own k-mesh, these sums have 0.15 states per eV and atom at the Fermi level.", "The resistivity times λ is 47.5 × 10⁻¹⁶ Ω m² along a, 56.6 along c and 112 along b, with a harmonic mean of 62.9."]}, "run_times": {"this_property": ["r²SCAN single point with band energies, 3 runs (12 atoms, 192 k-points): from 12 s (bands at 62 k-points) to 34 s (bands at 320 k-points) on 16 vCPUs (Intel Xeon), summing to 69 s.", "BoltzTraP2, band interpolation and Boltzmann transport, 2 runs (12 atoms): 2 s (5 bands, 62 irreducible k-points) and 2 s (6 bands, 152 irreducible k-points) on 4 vCPUs (AMD EPYC).", "Together these used 19 vCPU-minutes."]}}